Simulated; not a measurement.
{"series": "Tensile strength of grain boundaries of Ni (fcc) with Te", "what_changes": "the boundary, and with it the coverage", "about": "These values are gathered from the members' own records, and the series may have further members that aren't given here. A pair of members is compared in the methods that have both. The methods disagree on it if two put it in opposite orders, each by more than any stated margin, and it's otherwise too close to tell if one is within that margin. Signs are counted likewise. A percentage is null where the mean size is within the margin. Agreement between methods doesn't show that they're right.", "quantities": [{"quantity": "the ideal tensile strength, in GPa", "methods_and_checks": ["Plane-wave PAW DFT in VASP 6.6.1 (our patched build, which its runs name), at 0 K, without vibrations or spin–orbit coupling. A periodic bicrystal is stretched along its boundaries' normal, with its width held at the bulk's and no shear strain, and its atoms are relaxed at each step. The strength is the highest normal stress on that path. r²SCAN, PBEsol and RPBE each have a path of their own, on their own lattice and with their own random shaking. The cell is too small for a crack or a dislocation to start locally, so this is an ideal strength, far above a real one. In our tests, other shaking and a finer k-mesh changed 15 strengths of six boundaries by a median 2%, but one by over 10% (Cu with Bi), and moved Cu's stresses before the peak by up to 9% of its strength, and Al's by about 5%. Merely rerunning an Ir boundary that rearranges changed its strength by up to 12%. Doubling the cell's narrow side lowered the strength of Mo's Σ5 (310) by 11%, and made the Σ3 (111) of Mo and W give way sooner too, but didn't change that of NiAl's Σ5 (310). A second code, our DFT code, with the unstretched cell's height and shear relaxed, gave seven r²SCAN strengths from 5% lower to 0.5% higher. This sort passed its lab check, of the sign of a guest's effect in metals, but with no margin. By the median of two or three boundaries, r²SCAN had the right sign for 36 of 37 pairs of guest and metal that mechanical tests find embrittled, and for 4 of 6 that they find strengthened. Three of those six changes are within 2% of zero, and it wrongly has Th weaken Ir by about 30%. Two more pairs had too few values. Most of the measurements are loose, and the strengths' sizes are unchecked."], "members": [{"member": "Σ5 (210)[001] symmetric tilt boundary, at 7.4 atoms per nm²"}, {"member": "Σ5 (310)[001] symmetric tilt boundary, at 5.2 atoms per nm²"}]}, {"quantity": "its change from that of the clean boundary, in per cent", "methods_and_checks": ["Plane-wave PAW DFT in VASP 6.6.1 (our patched build, which its runs name), at 0 K, without vibrations or spin–orbit coupling. A periodic bicrystal is stretched along its boundaries' normal, with its width held at the bulk's and no shear strain, and its atoms are relaxed at each step. The strength is the highest normal stress on that path. r²SCAN, PBEsol and RPBE each have a path of their own, on their own lattice and with their own random shaking. The cell is too small for a crack or a dislocation to start locally, so this is an ideal strength, far above a real one. In our tests, other shaking and a finer k-mesh changed 15 strengths of six boundaries by a median 2%, but one by over 10% (Cu with Bi), and moved Cu's stresses before the peak by up to 9% of its strength, and Al's by about 5%. Merely rerunning an Ir boundary that rearranges changed its strength by up to 12%. Doubling the cell's narrow side lowered the strength of Mo's Σ5 (310) by 11%, and made the Σ3 (111) of Mo and W give way sooner too, but didn't change that of NiAl's Σ5 (310). A second code, our DFT code, with the unstretched cell's height and shear relaxed, gave seven r²SCAN strengths from 5% lower to 0.5% higher. This sort passed its lab check, of the sign of a guest's effect in metals, but with no margin. By the median of two or three boundaries, r²SCAN had the right sign for 36 of 37 pairs of guest and metal that mechanical tests find embrittled, and for 4 of 6 that they find strengthened. Three of those six changes are within 2% of zero, and it wrongly has Th weaken Ir by about 30%. Two more pairs had too few values. Most of the measurements are loose, and the strengths' sizes are unchecked."], "members": [{"member": "Σ5 (210)[001] symmetric tilt boundary, at 7.4 atoms per nm²"}, {"member": "Σ5 (310)[001] symmetric tilt boundary, at 5.2 atoms per nm²"}]}]}